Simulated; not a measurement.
{"formula": "Ta2S3", "space_group": "P6_322", "property": "orbital make-up of the electronic states", "method": {"name": "r²SCAN, with Löwdin's projections of the states", "program": "our DFT code", "known_error": "In our tests on 61 crystals, our DFT code and VASP agreed within 0.05 eV on a centre and 1 point on a share nine times in ten, but another choice of orbitals often changes a share by 10 to 60% of itself, and typically moves a centre by 0.1 eV, or by 0.3 for an early metal's d and 0.7 for a metal's p."}, "notes": ["Our DFT code projects the states on free atoms' orbitals, made orthogonal by Löwdin's method, and our own script averages over energy, so counts and shares are approximate.", "A shell's centre is the mean energy of the middle 80% of its filled states, over all its element's atoms, and its marks are the means around their 10% and 90% points. Its count includes its share of the bonds, so a formally empty shell has one too.", "Energies are from the valence-band top, and states are counted down to −17 eV. A shell may have gaps between its marks, so its centre is a mean and needn't be a level. Weight in a distant band can pull a mark far out, and the centre too.", "The shares of the highest filled and the lowest empty state are means over any states that are degenerate with them. Those within 0.3 eV can differ, since a flatter band nearby can outweigh that state.", "The rest of the states lies in shells that aren't named, such as most elements' outer s, or in no orbital, as between the atoms. Most metals' empty p shells aren't projected on, so their neighbours' counts and shares take in part of that weight.", "These states are calculated without spin–orbit coupling, which would split Ta 5d, and could mix or swap the make-up of the band edges.", "The remaining notes are on the crystal's structure and ground state.", "The magnetic orders were compared without spin–orbit coupling, which is strong on Ta, and can change which is lowest.", "r²SCAN can choose the wrong magnetic order, or give one to a crystal that really has none."], "caution": "The crystal's structure or ground state is in some doubt; see the notes after the results.", "values": {"filled_shells": {"Ta 5d": {"electrons_per_atom": 4.0, "centre_eV": null, "lower_mark_eV": null, "upper_mark_eV": -0.7}, "S 3p": {"electrons_per_atom": 4.4, "centre_eV": -5.05, "lower_mark_eV": -7.2, "upper_mark_eV": -3.1}}, "shares_within_0.3_eV_of_the_valence_band_top_percent": {"Ta 5d": 81, "S 3p": 15, "the rest": 4}, "shares_within_0.3_eV_of_the_conduction_band_bottom_percent": {"Ta 5d": 66, "S 3p": 18, "the rest": 16}, "shares_of_the_highest_filled_state_percent": {"Ta 5d": 69, "S 3p": 23, "the rest": 8}, "shares_of_the_lowest_empty_state_percent": {"Ta 5d": 65, "S 3p": 19, "the rest": 16}}, "structure": {"cell": {"a": 5.763, "c": 12.631}, "sites": [["Ta", "2a", 0, 0, 0], ["Ta", "2c", "1/3", "2/3", 0.25], ["Ta", "4f", "1/3", "2/3", 0.5024], ["S", "12i", -0.0014, 0.3316, 0.8754]], "relaxed_in": "r²SCAN", "starting_structure": "a guess, made by putting other elements into another crystal's structure, and relaxing or resizing it with learned potentials"}, "ground_state": {"method": "r²SCAN", "program": "our DFT code", "energy_above_hull_meV_per_atom": 0, "magnetic_order": "antiferromagnetic"}, "notes_on_the_results": {"notes": ["Part of Ta 5d lies far down, among the s bands, which pull its lower mark down to −10.2 eV, and can pull its centre too, which comes out at −3.80 eV, so neither is given as a value.", "The remaining notes are on the crystal's structure and ground state.", "Calculated moments can open a gap as narrow as this crystal's in one that is really a metal, as r²SCAN's do in TaSe₂, though a real gap may also be wider."]}, "run_times": {"this_property": ["Our DFT code, r²SCAN single point with density of states (20 atoms, 108 k-points, 605-point k-mesh for the density of states, spin-polarised): 88 s on 16 vCPUs (AMD EPYC)."]}}